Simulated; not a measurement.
{"material": "Pmc2₁ AlGaN₂(010) [wurtzite (10-10)] on I-42d AgGaSe₂(103)", "family": "junctions of semiconductors and insulators", "design": {"substrate": "AgGaSe2", "film": "AlGaN2", "fit": 1}, "method": "One abrupt interface between two stoichiometric slabs in vacuum, at 0 K, with the film strained to the substrate. Indices are on the axes of each space group's standard setting. Each crystal was relaxed beforehand in r²SCAN+rVV10 in VASP. The learned potential PET-MAD ranked its faces and endings, and with D3 chose the arrangement, and but for magnetic metals and some other magnets set the film's thinning and inner displacements and each slab's far face, which DFT holds as they are. r²SCAN+rVV10 in our DFT code (PAW, 480 eV, dipole correction) relaxed up to 6 Å on each side of the interface, and the same atoms of each slab alone, for up to three pairs of endings. The values are those of the pair with the highest work of separation less the cost of its two cuts, which is the potential's less what the bare slabs gain in DFT. Band edges are those of the unstrained bulk crystals in HSE06, plus any spin–orbit shift from r²SCAN in VASP, lined up by the atoms' potentials in each slab's middle, and followed to the interface along any field there.", "check_against_measurements": {"summary": "The valence offsets were compared with published measurements on 103 pairs, whatever face was measured, and the conduction offsets on 40, many of them derived from measured gaps. They were 0.91 and 0.93 eV off (root mean square). Half of the valence offsets were within 0.38 eV, but 19 missed by over 1 eV, and the worst by 3.9 eV. Sorted afterwards, those with a face that is said to be made neutral by a partly filled plane, or with a warning of a field, did no better than predicting no change, and those with a gap of over 6 eV were about 1.2 eV off. The work and the dipole are unchecked. About a fifth of the library was added after this comparison: most of its magnets, ordered alloys and semimetals, every crystal of over 24 atoms, and those with Pr, Nd or a noble gas.", "properties": {"valence offset": {"bar": "missed, with a mean error in a change of 0.92 eV, against a bar of 0.35 and 1.76 for predicting no change", "least_change_taken_as_resolved": "0.95 eV"}, "conduction offset": {"bar": "missed, with a mean error in a change of 0.70 eV, against a bar of 0.35 and 1.42 for predicting no change", "least_change_taken_as_resolved": "0.95 eV"}}}, "known_limit": "Our DFT code often warns that a k-mesh, which is shifted off Γ, lacks the crystal's symmetry. For 107 bulk crystals with that warning, the HSE06 gaps were within 0.1 eV of VASP's. Its effect on the slabs is untested.", "warnings": ["Under this face, AlGaN₂'s ordered cell has planes with unlike shares of Ga and Al, where a random alloy's are alike. So its bare levels and the values belong to this ordering and ending, and needn't be the alloy's.", "AlGaN₂ is a small ordered cell, which stands for a crystal whose mixed atoms are usually disordered. Its gap and band edges may differ from a random one's by a few tenths of an eV.", "Nothing tests how far the two crystals would react in time, or whether this interface could be grown. Other faces, endings or oxygen contents can give very different values."], "caution": "Some of these results are doubtful; see the notes after them.", "substrate": {"formula": "AgGaSe2", "space_group": "I-42d", "lattice_lengths_A": [5.982, 5.982, 10.955], "face": "(103)", "cells_in_the_ending": 1, "outer_planes_before_relaxing": "Se, Ga at 0.5 Å, Se at 0.9 Å, Ga at 1.3 Å", "on_the_relaxed_bare_face": "each element's outermost atom lies at a depth of 0.0 Å for Se, 1.3 Å for Ga and 2.1 Å for Ag", "hse06_gap_eV": 1.39, "r2scan_rvv10_gap_without_spin_orbit_coupling_eV": 0.83, "spin_orbit_coupling_included": true, "bare_ionisation_energy_eV": 6.47, "bare_electron_affinity_eV": 5.08}, "film": {"formula": "AlGaN2", "space_group": "Pmc2_1", "lattice_lengths_A": [3.141, 5.435, 5.088], "face": "(010)", "cells_in_the_ending": 1, "outer_planes_before_relaxing": "GaN, AlN at 0.9 Å, AlN at 2.7 Å", "on_the_relaxed_bare_face": "each element's outermost atom lies at a depth of 0.0 Å for N, 0.2 Å for Ga and 0.8 Å for Al", "note": "The lattice lengths are the unstrained crystal's, and the bare levels the strained film's.", "hse06_gap_eV": 4.39, "r2scan_rvv10_gap_without_spin_orbit_coupling_eV": 3.55, "spin_orbit_coupling_included": true, "bare_ionisation_energy_eV": 6.92, "bare_electron_affinity_eV": 2.53}, "fit": "4 cells of AlGaN₂(010) on 1 of AgGaSe₂(103), with [100] along [010], in 62.9 Å² and 192 atoms; the film is strained by +3.3% and −4.8% in the plane and +0.9% along its normal", "values": {"valence_offset_eV": -0.99, "conduction_offset_eV": 2.01, "work_of_separation_J_per_m2": 1.39, "shortest_distance_across_A": 1.91, "interface_dipole_eV": -0.55, "alignment": "straddling (type I), with the lower conduction edge in AgGaSe₂ and the higher valence edge in AgGaSe₂"}, "standard_errors": {}, "definitions": {"valence_offset_eV": "The film's valence edge less the substrate's.", "conduction_offset_eV": "The film's conduction edge less the substrate's.", "work_of_separation_J_per_m2": "The energy to part the interface into two relaxed slabs, with the film still strained.", "shortest_distance_across_A": "The shortest distance between an atom of the substrate and one of the film.", "interface_dipole_eV": "How far joining raises the film's levels against the substrate's, from where a common vacuum level puts them."}, "search": ["the learned potential PET-MAD, with D3's dispersion, relaxed 32 placings of 2 pairs of endings, and has a work of separation of 1.37 J/m² for this one", "AgGaSe₂ ends, before relaxing and in one cell of its face, in Se, Ga at 0.5 Å, Se at 0.9 Å, Ga at 1.3 Å", "AlGaN₂ ends, before relaxing and in one cell of its face, in GaN, AlN at 0.9 Å, AlN at 2.7 Å", "AlGaN₂'s indices are on its ordered cell's axes, and its (010) is the (10-10) face of its parent wurtzite"], "other_endings": ["in the same DFT with AgGaSe₂ ending in Ag, Se at 0.4 Å, AgSe at 0.9 Å, Ga at 1.6 Å, which ranks 0.44 J/m² behind: valence offset −0.55 eV, conduction offset +2.45 eV, dipole +0.31 eV and work of separation 0.95 J/m², with a bare ionisation energy of 6.05 eV for AgGaSe₂ and N–Ag nearest across (its joined cell's furthest atom, of Ga, moved 0.58 Å)"], "bonding": "shortest distance across 1.91 Å (N–Ga, the film's atom first); contacts within 1.17 times their covalent radii and 0.7 Å of both atoms' shortest: N–Ga 3.2 per nm² at 1.91–1.93 Å, Ga–Se 6.4 per nm² at 2.51–2.70 Å", "structure": {"cell_A": [[5.982, 0.0, 0.0], [-2.991, 10.512, 0.0], [0.0, 0.0, 60.48]], "symbols": "Ag Se Ag Se Ga Se Ga Se Ag Se Ag Se Ga Se Ga Se Ag Se Ag Se Ga Se Ga Se Ag Se Ag Se Ga Se Ga Se Ag Se Ag Se Ga Se Ga Se Ag Se Ag Se Ga Se Ga Se Ag Se Ag Se Ga Se Ga Se Ag Se Ag Se Ga Se Ga Se Ga N Al N N Al N Ga Ga N Al N N Al N Ga Ga N Al N N Al N Ga Ga N Al N N Al N Ga Ga N Al N N Al N Ga Ga N Al N N Al N Ga Ga N Al N N Al N Ga Ga N Al N N Al N Ga Ga N Al N N Al N Ga Ga N Al N N Al N Ga Ga N Al N N Al N Ga Ga N Al N N Al N Ga Ga N Al N N Al N Ga Ga N Al N N Al N Ga Ga N Al N N Al N Ga Ga N Al N N Al N Ga", "substrate_atoms": 64, "positions_from_the_learned_potential_A": [[-0.16, 9.8, 8.2], [-2.03, 8.37, 7.45], [-0.58, 6.46, 8.51], [4.46, 4.09, 7.91], [-0.44, 2.61, 9.25], [4.72, 0.37, 9.41], [3.06, 8.79, 9.57], [1.51, 6.95, 10.08], [3.28, 4.88, 10.13], [1.34, 2.98, 10.78], [2.84, 0.86, 11.25], [-1.53, 9.17, 11.52], [0.04, 7.38, 11.95], [-1.34, 5.42, 12.34], [-0.0, 3.46, 12.75], [4.49, 1.62, 13.23], [2.99, 9.99, 13.53], [1.31, 8.0, 13.92], [2.99, 6.01, 14.31], [1.5, 3.86, 14.6], [2.99, 2.03, 15.09], [1.68, 0.04, 15.48], [-0.0, 8.56, 15.87], [-1.5, 6.73, 16.35], [-0.0, 4.58, 16.64], [4.3, 2.59, 17.03], [-0.0, 0.6, 17.42], [1.5, 8.97, 17.72], [2.99, 7.14, 18.2], [1.68, 5.15, 18.59], [2.99, 3.16, 18.98], [1.5, 1.32, 19.47], [-0.0, 9.69, 19.76], [-1.68, 7.7, 20.15], [-0.0, 5.71, 20.54], [4.49, 3.56, 20.83], [-0.0, 1.73, 21.32], [1.68, 10.25, 21.71], [2.99, 8.26, 22.1], [1.5, 6.43, 22.58], [2.99, 4.28, 22.88], [1.31, 2.29, 23.27], [2.99, 0.3, 23.66], [-1.5, 8.67, 23.95], [-0.0, 6.83, 24.44], [-1.31, 4.84, 24.83], [-0.0, 2.85, 25.22], [4.49, 1.02, 25.7], [2.99, 9.39, 25.99], [1.4, 7.27, 26.4], [3.23, 5.39, 26.99], [1.52, 3.31, 27.07], [3.06, 1.52, 27.57], [-1.03, 9.9, 27.56], [0.14, 7.93, 28.36], [-1.46, 6.26, 29.11], [-0.13, 4.04, 28.98], [4.38, 1.95, 29.52], [2.79, 10.25, 28.94], [1.46, 8.47, 30.27], [3.04, 6.86, 30.96], [1.81, 4.42, 30.94], [2.63, 2.01, 31.25], [-1.26, 10.26, 30.98], [0.21, 2.57, 52.79], [0.21, 4.36, 53.03], [-1.28, 4.99, 52.23], [-1.28, 6.91, 52.11], [4.7, 4.29, 50.4], [4.7, 2.39, 50.3], [0.21, 6.97, 49.43], [0.21, 4.98, 49.43], [0.22, 2.37, 47.6], [0.22, 4.35, 47.58], [-1.28, 5.0, 46.67], [-1.28, 6.92, 46.61], [4.7, 4.29, 44.92], [4.7, 2.38, 44.87], [0.22, 6.98, 43.95], [0.22, 5.0, 43.93], [0.22, 2.37, 42.12], [0.22, 4.35, 42.1], [-1.28, 5.0, 41.18], [-1.28, 6.92, 41.13], [4.7, 4.29, 39.44], [4.7, 2.38, 39.38], [0.22, 6.98, 38.47], [0.22, 5.0, 38.45], [0.2, 2.36, 36.64], [0.21, 4.35, 36.63], [-1.28, 5.0, 35.71], [-1.3, 6.9, 35.63], [4.72, 4.27, 33.89], [4.73, 2.36, 33.87], [0.22, 6.92, 33.02], [0.28, 5.08, 33.08], [0.21, 7.83, 52.79], [0.21, 9.61, 53.03], [-1.28, 10.25, 52.23], [1.71, 1.65, 52.11], [-1.28, 9.54, 50.4], [-1.28, 7.64, 50.3], [3.2, 1.72, 49.43], [0.21, 10.24, 49.43], [0.22, 7.63, 47.6], [0.22, 9.61, 47.58], [-1.28, 10.26, 46.67], [1.71, 1.66, 46.61], [-1.28, 9.55, 44.92], [-1.28, 7.63, 44.87], [3.21, 1.72, 43.95], [0.22, 10.26, 43.93], [0.22, 7.63, 42.12], [0.22, 9.61, 42.1], [-1.28, 10.26, 41.18], [1.71, 1.66, 41.13], [-1.28, 9.55, 39.44], [-1.28, 7.63, 39.38], [3.21, 1.72, 38.47], [0.22, 10.26, 38.45], [0.22, 7.62, 36.61], [0.23, 9.59, 36.61], [-1.28, 10.24, 35.75], [1.72, 1.63, 35.72], [-1.3, 9.48, 34.04], [-1.25, 7.58, 33.84], [3.18, 1.74, 33.05], [0.14, 10.27, 33.06], [3.2, 2.57, 52.79], [3.21, 4.36, 53.03], [1.71, 4.99, 52.23], [1.71, 6.91, 52.11], [1.71, 4.29, 50.4], [1.71, 2.39, 50.3], [3.2, 6.97, 49.43], [3.21, 4.98, 49.43], [3.21, 2.37, 47.6], [3.21, 4.35, 47.58], [1.71, 5.0, 46.67], [1.71, 6.92, 46.61], [1.71, 4.29, 44.92], [1.71, 2.38, 44.87], [3.21, 6.98, 43.95], [3.21, 5.0, 43.93], [3.21, 2.37, 42.12], [3.21, 4.35, 42.1], [1.71, 5.0, 41.18], [1.71, 6.92, 41.13], [1.71, 4.29, 39.44], [1.71, 2.38, 39.38], [3.21, 6.98, 38.47], [3.21, 5.0, 38.45], [3.21, 2.37, 36.65], [3.22, 4.35, 36.63], [1.71, 5.03, 35.78], [1.73, 6.93, 35.62], [1.7, 4.26, 34.09], [1.67, 2.36, 34.0], [3.22, 6.9, 32.88], [3.15, 4.98, 33.15], [3.2, 7.83, 52.79], [3.21, 9.61, 53.03], [1.71, 10.25, 52.23], [4.7, 1.65, 52.11], [1.71, 9.54, 50.4], [1.71, 7.64, 50.3], [0.21, 1.72, 49.43], [-2.78, 10.24, 49.43], [3.21, 7.63, 47.6], [3.21, 9.61, 47.58], [1.71, 10.26, 46.67], [4.7, 1.66, 46.61], [1.71, 9.55, 44.92], [1.71, 7.63, 44.87], [0.22, 1.72, 43.95], [-2.77, 10.26, 43.93], [3.21, 7.63, 42.12], [3.21, 9.61, 42.1], [1.71, 10.26, 41.18], [4.7, 1.66, 41.13], [1.71, 9.55, 39.44], [1.71, 7.63, 39.38], [0.22, 1.72, 38.47], [-2.77, 10.26, 38.45], [3.21, 7.63, 36.63], [3.19, 9.6, 36.62], [1.71, 10.25, 35.68], [4.69, 1.66, 35.65], [1.73, 9.54, 33.84], [1.69, 7.61, 33.81], [0.24, 1.76, 33.07], [-2.7, 10.41, 33.04]], "relaxed_positions_A": [[-0.16, 9.8, 8.2], [-2.03, 8.37, 7.45], [-0.58, 6.46, 8.51], [4.46, 4.09, 7.91], [-0.44, 2.61, 9.25], [4.72, 0.37, 9.41], [3.06, 8.79, 9.57], [1.51, 6.95, 10.08], [3.28, 4.88, 10.13], [1.34, 2.98, 10.78], [2.84, 0.86, 11.25], [-1.53, 9.17, 11.52], [0.04, 7.38, 11.95], [-1.34, 5.42, 12.34], [0.0, 3.46, 12.75], [4.49, 1.62, 13.23], [2.99, 9.99, 13.53], [1.31, 8.0, 13.92], [2.99, 6.01, 14.31], [1.5, 3.86, 14.6], [2.99, 2.03, 15.09], [1.68, 0.04, 15.48], [0.0, 8.56, 15.87], [-1.5, 6.73, 16.35], [0.0, 4.58, 16.64], [4.3, 2.59, 17.03], [0.0, 0.6, 17.42], [1.5, 8.97, 17.72], [2.99, 7.14, 18.2], [1.68, 5.15, 18.59], [2.99, 3.16, 18.98], [1.5, 1.32, 19.47], [0.0, 9.69, 19.76], [-1.68, 7.7, 20.15], [0.0, 5.71, 20.54], [4.49, 3.56, 20.83], [0.0, 1.73, 21.32], [1.68, 10.25, 21.71], [2.99, 8.26, 22.1], [1.5, 6.43, 22.58], [2.99, 4.28, 22.88], [1.31, 2.29, 23.27], [2.99, 0.3, 23.66], [-1.5, 8.67, 23.95], [0.0, 6.83, 24.44], [-1.31, 4.84, 24.83], [0.0, 2.85, 25.22], [4.49, 1.02, 25.7], [2.99, 9.39, 25.99], [1.38, 7.28, 26.4], [3.22, 5.41, 26.97], [1.52, 3.31, 27.07], [3.05, 1.51, 27.57], [-1.04, 9.89, 27.56], [0.13, 7.92, 28.37], [-1.47, 6.25, 29.1], [-0.13, 4.04, 28.98], [4.36, 1.96, 29.53], [2.77, 10.29, 28.92], [1.47, 8.48, 30.25], [3.03, 6.87, 30.96], [1.81, 4.41, 30.95], [2.59, 1.99, 31.26], [-1.27, 10.23, 30.98], [0.22, 2.57, 52.81], [0.22, 4.36, 53.05], [-1.28, 4.99, 52.24], [-1.28, 6.91, 52.12], [4.7, 4.29, 50.42], [4.7, 2.39, 50.31], [0.22, 6.97, 49.45], [0.22, 4.99, 49.44], [0.22, 2.37, 47.61], [0.22, 4.35, 47.59], [-1.28, 5.0, 46.68], [-1.28, 6.92, 46.63], [4.7, 4.29, 44.93], [4.71, 2.38, 44.88], [0.22, 6.98, 43.97], [0.22, 5.0, 43.95], [0.22, 2.37, 42.13], [0.22, 4.35, 42.11], [-1.28, 5.0, 41.2], [-1.28, 6.92, 41.14], [4.7, 4.29, 39.45], [4.71, 2.38, 39.4], [0.22, 6.98, 38.48], [0.22, 5.0, 38.47], [0.21, 2.36, 36.65], [0.21, 4.35, 36.64], [-1.27, 5.0, 35.71], [-1.3, 6.89, 35.64], [4.72, 4.27, 33.9], [4.74, 2.36, 33.86], [0.22, 6.92, 33.03], [0.29, 5.07, 33.08], [0.22, 7.83, 52.81], [0.22, 9.62, 53.05], [-1.28, 10.25, 52.24], [1.71, 1.65, 52.12], [-1.28, 9.55, 50.42], [-1.28, 7.65, 50.31], [3.21, 1.72, 49.45], [0.22, 10.24, 49.44], [0.22, 7.63, 47.61], [0.22, 9.61, 47.59], [-1.28, 10.26, 46.68], [1.71, 1.66, 46.63], [-1.28, 9.55, 44.93], [-1.28, 7.63, 44.88], [3.21, 1.73, 43.97], [0.22, 10.26, 43.95], [0.22, 7.63, 42.13], [0.22, 9.61, 42.11], [-1.28, 10.26, 41.2], [1.71, 1.66, 41.14], [-1.28, 9.55, 39.45], [-1.28, 7.63, 39.4], [3.21, 1.73, 38.48], [0.22, 10.26, 38.47], [0.22, 7.62, 36.62], [0.24, 9.6, 36.63], [-1.28, 10.23, 35.76], [1.72, 1.63, 35.73], [-1.3, 9.48, 34.05], [-1.25, 7.58, 33.85], [3.18, 1.73, 33.06], [0.15, 10.26, 33.06], [3.21, 2.57, 52.81], [3.21, 4.36, 53.05], [1.71, 4.99, 52.24], [1.71, 6.91, 52.12], [1.71, 4.29, 50.42], [1.71, 2.39, 50.31], [3.21, 6.97, 49.45], [3.21, 4.99, 49.44], [3.21, 2.37, 47.61], [3.21, 4.35, 47.59], [1.71, 5.0, 46.68], [1.71, 6.92, 46.63], [1.71, 4.29, 44.93], [1.71, 2.38, 44.88], [3.21, 6.98, 43.97], [3.21, 5.0, 43.95], [3.21, 2.37, 42.13], [3.21, 4.35, 42.11], [1.71, 5.0, 41.2], [1.71, 6.92, 41.14], [1.71, 4.29, 39.45], [1.71, 2.38, 39.4], [3.21, 6.98, 38.48], [3.21, 5.0, 38.47], [3.22, 2.37, 36.66], [3.22, 4.35, 36.64], [1.72, 5.03, 35.78], [1.74, 6.93, 35.63], [1.71, 4.26, 34.1], [1.68, 2.36, 34.0], [3.22, 6.91, 32.88], [3.16, 4.98, 33.14], [3.21, 7.83, 52.81], [3.21, 9.62, 53.05], [1.71, 10.25, 52.24], [4.7, 1.65, 52.12], [1.71, 9.55, 50.42], [1.71, 7.65, 50.31], [0.22, 1.72, 49.45], [-2.77, 10.24, 49.44], [3.21, 7.63, 47.61], [3.21, 9.61, 47.59], [1.71, 10.26, 46.68], [4.71, 1.66, 46.63], [1.71, 9.55, 44.93], [1.71, 7.63, 44.88], [0.22, 1.73, 43.97], [-2.77, 10.26, 43.95], [3.21, 7.63, 42.13], [3.21, 9.61, 42.11], [1.71, 10.26, 41.2], [4.71, 1.66, 41.14], [1.71, 9.55, 39.45], [1.71, 7.63, 39.4], [0.22, 1.73, 38.48], [-2.77, 10.26, 38.47], [3.21, 7.63, 36.64], [3.19, 9.61, 36.64], [1.72, 10.25, 35.69], [4.69, 1.66, 35.65], [1.73, 9.54, 33.85], [1.69, 7.61, 33.81], [0.25, 1.76, 33.07], [-2.7, 10.41, 33.05]], "largest_force_eV_per_A": 0.036}, "notes_on_the_results": {"warnings": ["The joined cell has rearranged, moving an atom of Se in AgGaSe₂ by 1.4 Å, and another search could end elsewhere."]}, "run_times": ["structure search with the learned potential PET-MAD and D3 (192 atoms): 490 s on 16 vCPUs (AMD EPYC).", "r²SCAN+rVV10 potentials and edges of a bulk crystal in our DFT code, 2 runs (8 atoms): 5 to 7 s each on 16 vCPUs (AMD EPYC, Intel Xeon).", "HSE06 band edges of a bulk crystal in our DFT code, 2 runs (8 atoms): 7 to 15 s each on 16 vCPUs (AMD EPYC).", "r²SCAN+rVV10 relaxation of a slab in our DFT code, 5 runs (64 to 192 atoms): 92 to 818 s each on 16 vCPUs (AMD EPYC, Intel Xeon).", "r²SCAN+rVV10 single point of a slab in our DFT code, 5 runs (64 to 192 atoms): 39 to 376 s each on 16 vCPUs (AMD EPYC, Intel Xeon)."]}